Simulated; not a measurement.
{"formula": "Ba7Ti2Ta4O21", "space_group": "R-3m", "property": "band gap", "method": {"name": "HSE06, without phonons or spin–orbit coupling, but for the values that name the coupling", "program": "dft"}, "notes": ["The change that spin–orbit coupling makes to the gap is from HSE06 made self-consistent with it.", "Coordinates of k are in the reciprocal axes of the conventional cell."], "values": {"band_gap_eV": 4.28, "gap_type": "direct", "valence_top_at": "Γ", "conduction_bottom_at": "Γ", "least_direct_gap_eV": 4.28, "band_gap_with_spin_orbit_eV": 4.21, "least_direct_gap_with_spin_orbit_eV": 4.21}, "structure": {"cell": {"a": 5.767, "c": 49.67}, "sites": [["Ba", "3a", 0, 0, 0], ["Ba", "6c", 0, 0, 0.1503], ["Ba", "6c", 0, 0, 0.2357], ["Ba", "6c", 0, 0, 0.3818], ["Ti", "6c", 0, 0, 0.0747], ["Ta", "6c", 0, 0, 0.3081], ["Ta", "6c", 0, 0, 0.4553], ["O", "9e", 0.5, 0, 0], ["O", "18h", 0.1634, 0.8366, 0.0924], ["O", "18h", 0.1637, 0.8363, 0.4726], ["O", "18h", 0.1643, 0.8357, 0.7127]], "relaxed_in": "r²SCAN", "starting_structure": "a guess, made by putting other elements into another crystal's structure, and relaxing or resizing it with learned potentials"}, "ground_state": {"method": "r²SCAN", "program": "dft", "energy_above_hull_meV_per_atom": 2, "band_gap_eV": 3.34, "band_gap_with_spin_orbit_eV": 3.27, "magnetic_order": "none"}, "notes_on_the_results": {"notes": ["The valence bands are as high at the zone-boundary point k = (0, 0, 1.5), to within 0.01 eV."], "on_the_method": {"known_error": "In our tests on 35 oxides of early transition metals to which it gave over 4 eV, HSE06's gap was always wider than the measured one, mostly an edge of absorption, by 1.0 eV on average."}}, "run_times": {"this_property": ["HSE06 single point with band energies, 2 runs (34 atoms, 16 k-points): 30 s (bands at 2 k-points) and 31 s (bands at 1 k-point) on 16 vCPUs (AMD EPYC).", "HSE06+SOC single point with band energies (34 atoms, 16 k-points, bands at 1 k-point): 2.5 min on 32 vCPUs (AMD EPYC).", "Together these used 96 vCPU-minutes."]}}